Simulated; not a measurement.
{"subject": "Segregation of Si to the Σ5 (001) twist boundary of Cu (fcc)", "series": ["Guests at the Σ5 (001) twist boundary of Cu (fcc), in which the guest changes", "Si at the grain boundaries of Cu (fcc), in which the boundary changes", "Si at the Σ5 (001) twist boundary of fcc metals, in which the host changes"], "method": "Plane-wave PAW r²SCAN, at a cutoff of 450 eV, with no spin–orbit coupling, zero-point energy or entropy. The periodic cell has 150 sites and one guest for every 0.64 nm² of the boundary, 8.0 Å from its images. Its size is fixed, and its second boundary, whose atoms are held, is 14.6 Å away. The learned potential PET-MAD proposed forms at the boundary from 88 starts. r²SCAN relaxed 11 of those forms, mostly the likeliest to be lowest. The perfect crystal, in a cell of 108 sites, was searched likewise. The starts had the guest both on sites and in holes, and an atom that it replaces goes to the perfect crystal. The boundary has more symmetry than the whole cell, so some of the forms that were relaxed may be near copies. Only the lowest of any that match is listed. A guest beside a vacancy wasn't tried, and a large one may lie lower there. Relaxations ran to 0.015 eV/Å, looser than the program's default, on 6 k-points with a Gaussian smearing of 0.25 eV. Each energy is a single point on 33 k-points, at a smearing of 0.15 eV, with a search for lower electronic states, extrapolated to no smearing. In those the program solves a few k-points and interpolates to the rest, which isn't its default, and the search's trials take a coarser mesh. The other cells' meshes are about as dense. The other methods are such single points on r²SCAN's lowest structures, scaled to their own volume of Cu: PBEsol (360 eV, lengths × 0.9964) and RPBE (360 eV, lengths × 1.0269). Neighbours are an element's atoms up to 1.25 times as far as its nearest. A segregation energy is a form's energy less that of the guest's lowest form in the perfect crystal, so a negative one means that the boundary binds it. Whether the guest would dissolve or precipitate isn't tested.", "known_errors": "In our tests on 14 cases in metals, twice the area moved the lowest segregation energy by 0.04 eV on average (6% of the mean size, and at most 0.20 eV), and the change in the work of separation by 0.05 eV on average (5% of the mean size, and at most 0.39 eV). Harder searches on other potentials found a form over 0.05 eV lower, in the bulk or at the boundary, in none of 40 random cases, and on the faces in 1 of 40.", "lab_check": "This sort missed its lab check, of segregation energies in metals. Differences between guests' enthalpies in one metal were off by 0.43 eV, or 139% of their measured size. The median of three of our higher-energy boundaries stood for a polycrystal. Ours is the lowest site's energy at 0 K, while a measurement is made hot, and averages over many sites.", "clean_boundary": {"method": "r²SCAN", "crystal": "fcc", "sigma": 5, "disorientation_deg": 36.87, "energy_J_m2": 0.824, "excess_volume_A": 0.3, "work_of_separation_J_m2": 2.66, "roomiest_hole_radius_A": 1.87, "roomiest_hole_radius_in_the_bulk_A": 1.79, "repeat_in_coincidence_cells": 1, "found_by": "A search of 11,328 trials on interatomic potentials, ranked by the learned PET-MAD, varied the grains' slide, the boundary's number of atoms and its repeat, at the crystal's composition. r²SCAN relaxed the lowest candidates, and this is the lowest of those that ended soundly, or the simplest that ties with it. Another form lies within 3% of its energy."}, "in_the_perfect_crystal": [{"form": "in place of Cu", "r²SCAN": {"site_without_the_guest": {"neighbours": "12 Cu at a mean 2.53 Å", "Voronoi_volume_A3": 11.4}, "guest_to_neighbours_A": {"Cu": [2.52, 2.52, 2.52, 2.52, 2.52, 2.52, 2.52, 2.52, 2.52, 2.52, 2.52, 2.52]}, "guest_Voronoi_volume_A3": 11.3, "largest_move_of_the_host_A": 0.02, "guest_Bader_charge_e": 0.1}}], "at_the_boundary": [{"form": "in place of Cu, 1.1 Å from the plane", "r²SCAN": {"site_without_the_guest": {"neighbours": "10 Cu at a mean 2.50 Å", "Voronoi_volume_A3": 12.2}, "guest_to_neighbours_A": {"Cu": [2.32, 2.42, 2.43, 2.45, 2.45, 2.47, 2.48, 2.49, 2.58, 2.64]}, "guest_Voronoi_volume_A3": 11.7, "largest_move_of_the_host_A": 0.12, "guest_Bader_charge_e": 0.16, "segregation_energy_eV": -0.14}}, {"form": "in place of Cu, 2.9 Å from the plane (the tightest site)", "r²SCAN": {"site_without_the_guest": {"neighbours": "12 Cu at a mean 2.52 Å", "Voronoi_volume_A3": 11.3}, "guest_to_neighbours_A": {"Cu": [2.49, 2.49, 2.49, 2.49, 2.49, 2.5, 2.5, 2.5, 2.54, 2.54, 2.54, 2.55]}, "guest_Voronoi_volume_A3": 11.2, "largest_move_of_the_host_A": 0.03, "guest_Bader_charge_e": 0.12, "segregation_energy_eV": 0.01}}, {"form": "in place of Cu, 0.9 Å from the plane (the roomiest site)", "r²SCAN": {"site_without_the_guest": {"neighbours": "12 Cu at a mean 2.62 Å", "Voronoi_volume_A3": 13.0}, "guest_to_neighbours_A": {"Cu": [2.58, 2.58, 2.59, 2.59, 2.61, 2.61, 2.61, 2.61, 2.62, 2.62, 2.62, 2.64]}, "guest_Voronoi_volume_A3": 12.8, "largest_move_of_the_host_A": 0.04, "guest_Bader_charge_e": 0.04, "segregation_energy_eV": 0.13}}], "lowest_form": {"segregation_energy_eV": {"r²SCAN": -0.14, "PBEsol": -0.15, "RPBE": -0.14}, "agreement": "The methods agree on the sign. In r²SCAN, PBEsol and RPBE the boundary binds the guest. They span 0.01 eV, or 7% of the largest."}, "cohesion": {"method": "The cell is parted at the weakest cut that was found for the clean boundary (others may be as weak) by 13 Å of vacuum, with a dipole correction, and relaxed. The change in the work of separation is the guest's energy on the faces less that in its lowest form at the boundary (Rice and Wang's measure), so a positive one strengthens it and a negative one embrittles it. This is ideal brittle parting, with no plasticity, and it matters only as far as the guest gathers there. r²SCAN relaxed 3 of the potential's forms on the faces.", "lab_check": "This sort passed its lab check, of the sign of a guest's effect on cohesion in metals. Most of those measurements are loose, and the size of the change is unchecked.", "with_the_guest_in_its_lowest_form_on_or_just_under_either_face": {"form": "in place of Cu, in the outermost plane of a face", "r²SCAN": {"site_without_the_guest": {"neighbours": "8 Cu at a mean 2.51 Å"}, "guest_to_neighbours_A": {"Cu": [2.45, 2.45, 2.45, 2.46, 2.48, 2.48, 2.48, 2.48]}, "largest_move_of_the_host_A": 0.08, "guest_Bader_charge_e": 0.02, "change_in_work_function_eV": 0.03, "segregation_energy_eV": -0.3}, "change_in_work_of_separation_eV_per_guest": {"r²SCAN": -0.17, "PBEsol": -0.1, "RPBE": -0.04}, "at_this_coverage": {"r²SCAN": {"J_m2": -0.04, "percent_of_the_clean_work": -1.6}}, "agreement": "In r²SCAN and PBEsol it lowers the work of separation of the boundary. In RPBE the value is within 0.05 eV of zero. They span 0.13 eV, or 76% of the largest."}, "with_the_guest_left_where_that_cut_finds_it": "the same form"}, "structure": {"about": "The lowest form at the boundary, relaxed in r²SCAN, in Å, from the guest outwards. The boundary is normal to z.", "cell": [[5.654, 5.654, 0.0], [-5.654, 5.654, 0.0], [-2.822, -0.526, 27.417]], "atoms": "Si 0.00 0.00 0.00; Cu 0.69 0.53 -2.15; Cu -2.14 1.14 -0.08; Cu 0.62 -1.67 1.65; Cu -1.13 -2.17 -0.07; Cu -1.66 -0.52 1.73; Cu 2.27 -0.96 -0.12; Cu -0.51 1.76 1.67; Cu 1.73 0.64 1.67; Cu 1.16 2.29 -0.29; Cu -1.63 -0.57 -2.00; Cu 1.71 -1.78 -2.26; Cu 0.05 0.05 3.49; Cu -3.36 -1.03 -0.08; Cu -0.49 2.74 -2.23; Cu 1.20 -3.40 -0.30; Cu -1.20 3.48 -0.09; Cu -0.50 -2.94 -2.22; Cu 3.54 1.18 -0.08; Cu -2.80 1.73 -2.26; Cu 2.85 1.74 -2.25; Cu 0.03 -1.15 -3.96; Cu -1.08 1.08 -3.97; Cu -1.09 -2.23 3.47; Cu -0.49 -3.90 1.67; Cu -2.23 1.18 3.47; Cu -2.81 -2.79 1.66; Cu 2.29 -1.10 3.47; Cu -3.93 0.63 1.67; Cu 1.17 2.30 3.48; Cu -2.82 2.87 1.65; Cu 0.61 3.97 1.66; Cu 3.98 -0.52 1.72; Cu 4.01 -0.56 -2.02; Cu 2.33 -0.03 -3.96; Cu 1.17 2.22 -4.02; Cu 1.69 3.91 -2.24; Cu -3.36 -1.09 3.47; Cu 1.17 -3.35 3.48; Cu -1.09 3.43 3.46; Cu 3.43 1.18 3.47; Cu -2.19 -2.26 -3.97; Cu -3.31 -0.04 -3.97; Cu 1.17 -3.42 -4.05; Cu -1.66 -0.53 5.25; Cu 0.61 -1.66 5.26; Cu -0.52 1.73 5.26; Cu 1.74 0.60 5.27; Cu 0.70 -5.10 -2.23; Cu 0.01 5.62 -0.06; Cu 3.46 -2.26 -3.98; Cu 0.62 0.54 -5.77; Cu 0.03 4.51 -3.97; Cu -1.64 -0.59 -5.78; Cu 4.57 1.08 -3.98; Cu 1.75 -1.71 -5.77; Cu -0.52 2.81 -5.77; Cu -0.52 -2.85 -5.78; Cu -2.78 -2.79 5.26; Cu -0.52 -3.93 5.26; Cu -3.92 0.60 5.27; Cu -5.61 0.04 3.47; Cu -2.78 2.86 5.26; Cu -2.76 1.67 -5.77; Cu 4.00 -0.53 5.25; Cu 0.61 4.00 5.26; Cu 2.88 1.67 -5.77; Cu 0.04 0.03 7.04; Cu 4.01 -0.59 -5.78; Cu 1.75 3.94 -5.76; Cu -1.09 -2.23 7.03; Cu -2.21 1.16 7.04; Cu 2.31 -1.11 7.04; Cu 1.18 2.30 7.04; Cu 0.05 -1.15 -7.57; Cu -1.08 1.11 -7.56; Cu 0.62 -5.12 -5.78; Cu -3.35 -1.10 7.04; Cu 1.17 -3.35 7.05; Cu -1.09 3.42 7.04; Cu 2.31 -0.02 -7.57; Cu 3.45 1.16 7.05; Cu 1.19 2.24 -7.56; Cu -2.21 -2.28 -7.57; Cu -3.34 -0.02 -7.56; Cu 1.18 -3.41 -7.55; Cu 3.44 -2.28 -7.57; Cu 0.05 4.50 -7.57; Cu 4.58 1.11 -7.56; Cu 1.74 0.59 8.78; Cu -1.64 -0.56 8.84; Cu -5.62 0.03 7.05; Cu 0.59 -1.68 8.84; Cu -0.53 1.75 8.84; Cu 0.62 0.55 -9.35; Cu -1.65 -0.58 -9.35; Cu -3.91 0.59 8.78; Cu -2.75 -2.79 8.84; Cu 1.75 -1.71 -9.36; Cu -0.53 -3.91 8.84; Cu -2.76 2.86 8.84; Cu 0.59 3.97 8.84; Cu 4.01 -0.56 8.84; Cu -0.51 2.81 -9.35; Cu -0.51 -2.84 -9.35; Cu -2.78 1.68 -9.35; Cu 2.88 1.69 -9.35; Cu 4.01 -0.58 -9.35; Cu 1.75 3.94 -9.36; Cu 0.07 0.09 10.57; Cu 0.62 -5.10 -9.35; Cu -2.23 1.08 10.58; Cu 2.24 -1.09 10.58; Cu 1.25 2.26 10.57; Cu -1.08 -2.24 10.80; Cu -3.41 -1.09 10.58; Cu 1.25 -3.39 10.57; Cu 0.04 -1.14 -11.14; Cu -1.08 1.12 -11.14; Cu -1.08 3.42 10.80; Cu 2.31 0.00 -11.14; Cu 1.18 2.24 -11.15; Cu -3.34 0.00 -11.14; Cu 1.18 -3.41 -11.14; Cu -2.23 -4.57 10.58; Cu 3.45 -2.27 -11.14; Cu -5.58 0.09 10.57; Cu 0.04 4.51 -11.14; Cu 4.57 1.12 -11.13; Cu 3.45 3.38 -11.14; Cu 1.75 0.60 12.51; Cu -0.58 -0.55 12.73; Cu -1.58 1.76 12.73; Cu 0.59 0.57 -12.95; Cu 0.60 -2.72 12.73; Cu -1.64 -0.55 -12.95; Cu 0.60 2.94 12.73; Cu 1.75 -1.70 -12.89; Cu -3.91 0.60 12.51; Cu -2.75 -1.72 12.74; Cu -0.53 2.80 -12.95; Cu -0.53 -2.86 -12.95; Cu -2.75 1.68 -12.95; Cu 2.90 1.68 -12.95; Cu -1.58 -3.90 12.73; Cu 4.02 -0.55 -12.95; Cu 1.75 3.95 -12.89; Cu -2.75 3.93 12.74; Cu -6.24 -0.55 12.73; Cu 6.24 0.57 -12.95"}, "run_times": ["relaxations with the learned potential PET-MAD, which propose the guest's sites, 3 runs (108 to 150 atoms): 118 to 392 s each on 16 vCPUs (AMD EPYC, Intel Xeon).", "r²SCAN relaxation, 4 runs (108 to 109 atoms): 94 to 186 s each on 8 vCPUs (AMD EPYC).", "r²SCAN single point, with a search for lower electronic states, in the DFT code, 4 runs (108 to 150 atoms): 354 to 1,585 s each on 16 vCPUs (AMD EPYC, Intel Xeon).", "PBEsol stresses of the perfect crystal, for its lattice, in the DFT code (1 atoms): 4 s on 16 vCPUs (AMD EPYC).", "PBEsol single point, with a search for lower electronic states, in the DFT code, 2 runs (108 atoms): 319 to 565 s each on 8 vCPUs (AMD EPYC).", "RPBE stresses of the perfect crystal, for its lattice, in the DFT code (1 atoms): 5 s on 16 vCPUs (AMD EPYC).", "RPBE single point, with a search for lower electronic states, in the DFT code, 2 runs (108 atoms): 466 to 529 s each on 8 vCPUs (AMD EPYC).", "r²SCAN relaxation (150 atoms): 11 s on one H200.", "r²SCAN relaxation, 10 runs (150 to 151 atoms): 159 to 279 s each on 16 vCPUs (AMD EPYC, Intel Xeon).", "r²SCAN relaxation, 8 runs (150 to 151 atoms): 10 to 20 s each on one H100.", "r²SCAN single point, with a search for lower electronic states, in the DFT code, 9 runs (150 atoms): 51 to 67 s each on one H100.", "PBEsol single point, with a search for lower electronic states, in the DFT code, 2 runs (150 atoms): 25 to 32 s each on one H100.", "PBEsol single point, with a search for lower electronic states, in the DFT code (150 atoms): 820 s on 16 vCPUs (AMD EPYC).", "RPBE single point, with a search for lower electronic states, in the DFT code, 2 runs (150 atoms): 33 to 37 s each on one H100.", "RPBE single point, with a search for lower electronic states, in the DFT code (150 atoms): 862 s on 16 vCPUs (AMD EPYC).", "PBEsol single point, with a search for lower electronic states, in the DFT code (150 atoms): 29 s on one H200.", "RPBE single point, with a search for lower electronic states, in the DFT code (150 atoms): 31 s on one H200."]}